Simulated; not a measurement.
{"formula": "AcCrPoO6", "space_group": "P-31c", "property": "Bader charges", "method": {"name": "r²SCAN, with Bader's analysis of the density", "program": "our DFT code", "known_error": "In our tests on over 100 crystals, our DFT code's and VASP's mean charges of an element differed by 0.01 e in the median, and by about 0.3 e at most, in perchlorates, where our DFT code's match a calculation with all the electrons."}, "notes": ["A Bader charge is not an oxidation state: in a salt it's usually smaller, and in an alloy it also counts how the atoms share the space.", "Our own script averages the atoms' charges, and gives any maximum of the density on a bond between two like atoms of a non-metal or metalloid to those atoms.", "The values leave out spin–orbit coupling.", "The remaining notes are on the crystal's structure and ground state.", "Nearly all the compounds of Po from which the hull is built are copies of like elements' compounds, so a missing competing phase is likelier than usual.", "r²SCAN can choose the wrong magnetic order, or give one to a crystal that really has none."], "caution": "The crystal's structure or ground state is in some doubt; see the notes after the results.", "structure": {"cell": {"a": 5.327, "c": 10.792}, "sites": [["Cr", "2c", "1/3", "2/3", 0.25], ["Ac", "2b", 0, 0, 0], ["Po", "2d", "2/3", "1/3", 0.25], ["O", "12i", -0.0163, 0.3649, 0.6462]], "relaxed_in": "r²SCAN", "starting_structure": "a guess, made by putting other elements into another crystal's structure, with its cell estimated from like compounds, by learned potentials and a fit to DFT's volumes"}, "values": {"mean_charges_e": {"Cr": 1.94, "Ac": 2.42, "Po": 2.86, "O": -1.2}, "mean_basin_volumes_Å3": {"Cr": 7.3, "Ac": 22.8, "Po": 12.5, "O": 15.0}}, "ground_state": {"method": "r²SCAN", "program": "our DFT code", "energy_above_hull_meV_per_atom": 143, "magnetic_order": "antiferromagnetic"}, "notes_on_the_results": {"notes": ["The remaining notes are on the crystal's structure and ground state.", "A non-collinear magnetic order, of which none was calculated, is likely to be lower.", "The ground state's band edges weren't searched for again with spin–orbit coupling, so its gap with that may be too wide.", "Without a U, the gap in r²SCAN of a compound with moments on an open d shell can be several times too narrow."]}, "run_times": {"this_property": ["Our DFT code, r²SCAN single point with Bader charges (36 atoms, 72 k-points, spin-polarised): 89 s on 16 vCPUs (Intel Xeon)."]}}